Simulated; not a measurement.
{"material": "Pm-3m ErMg(100) on Fm-3m GeTe(100)", "family": "metals on semiconductors and insulators", "design": {"substrate": "GeTe Fm-3m", "film": "ErMg", "fit": 1}, "method": "One abrupt interface between two stoichiometric slabs in vacuum, at 0 K, with the film strained to the substrate. Indices are on the axes of each space group's standard setting. Each crystal was relaxed beforehand in r²SCAN+rVV10 in VASP. The learned potential PET-MAD ranked its faces and endings, and with D3 chose the arrangement, and but for magnetic metals and some other magnets set the film's thinning and inner displacements and each slab's far face, which DFT holds as they are. r²SCAN+rVV10 in our DFT code (PAW, 480 eV, dipole correction) relaxed up to 6 Å on each side of the interface, and the same atoms of each slab alone, for up to three pairs of endings. The values are those of the pair with the highest work of separation less the cost of its two cuts, which is the potential's less what the bare slabs gain in DFT. Band edges are those of the unstrained bulk crystals in HSE06, plus any spin–orbit shift from r²SCAN in VASP, lined up by the atoms' potentials in each slab's middle, and followed to the interface along any field there.", "check_against_measurements": {"summary": "The barriers were compared with published measurements on 249 pairs, whatever face was measured and with a pair's two barriers related by its measured gap, and were 0.45 eV off for electrons and 0.53 for holes (root mean square), with the largest misses on wide gaps. Their differences between two substrates under one metal beat predicting none, though for electrons only narrowly without the gaps of over 5 eV, but those between two metals on one substrate didn't: they were 0.44 eV off against 0.38, though 70% of those measured at 0.2 eV or more had the right sign. The works were compared with those of 62 pairs, mostly from liquid drops on ceramics or glass and then raised by 28% (the median by which the solid metals' calculated surface energies exceed their liquids' measured surface tensions), and were 0.76 J/m² too high on average, most of all on nitrides, SiC and diamond, and their differences were worse than predicting none (1.04 against 0.54 J/m²). The dipole is unchecked. Where two metals' barriers were calculated to differ by 0.65 eV or more, the measured difference was typically a third of that, so a ranking of metals is the calculation's, and may not hold in real contacts. The 25 electron barriers that were calculated at 0.6 eV or less, with 1.5 eV or more for holes, were 0.5 eV too low on average. About a fifth of the library was added after this comparison: most of its magnets, ordered alloys and semimetals, every crystal of over 24 atoms, and those with Pr, Nd or a noble gas. Eleven electron barriers with those metals, seven of them Cr's, were then 0.77 eV off, or 0.43 without Cr on BN, which was 2.2 eV too low. Three more were stopped unfinished.", "properties": {"electron barrier": {"bar": "missed, with an error in a change of substrate of 0.63 eV, against a bar of 0.40 and 1.31 for predicting no change", "least_change_taken_as_resolved": "0.65 eV"}, "hole barrier": {"bar": "missed, with an error in a change of substrate of 0.80 eV, against a bar of 0.40 and 1.71 for predicting no change", "least_change_taken_as_resolved": "0.8 eV"}}, "failed": {"a barrier's change between two metals on one substrate": "an error of 0.44 eV, against a bar of 0.40 and 0.38 for predicting no change", "work of separation": "an error in a change of 1.04 J/m², against a bar of 0.45 and 0.54 for predicting no change"}}, "known_limit": "Against measurements of liquid metals on crystals with a gap, this method's works of separation did worse than predicting no change. They are those of ideal, clean faces, and can be many times the measured ones, above all on diamond, SiC and nitrides. Where our DFT code holds a lanthanide's 4f shell in the core, it uses pslibrary's PAW files with an added f projector. That projector was set by agreement with VASP, so a repeat in VASP isn't wholly independent. Our DFT code often warns that a k-mesh, which is shifted off Γ, lacks the crystal's symmetry. For 107 bulk crystals with that warning, the HSE06 gaps were within 0.1 eV of VASP's. Its effect on the slabs is untested.", "warnings": ["Spin–orbit coupling may close or invert GeTe's gap, which these edges don't allow for, so they may be out by a few tenths of an eV.", "The 4f electrons of Er are held in the core, as for a trivalent atom, by pslibrary's PAW files with an added f projector that was set by agreement with VASP.", "Nothing tests how far the two crystals would react in time, or whether this interface could be grown. Other faces, endings or oxygen contents can give very different values."], "caution": "Some of these results are doubtful; see the notes after them.", "substrate": {"formula": "GeTe", "space_group": "Fm-3m", "lattice_lengths_A": [5.945, 5.945, 5.945], "face": "(100)", "cells_in_the_ending": 1, "outer_planes_before_relaxing": "GeTe, GeTe at 3.0 Å", "on_the_relaxed_bare_face": "each element's outermost atom lies at a depth of 0.0 Å for Te and 0.2 Å for Ge", "hse06_gap_eV": 0.28, "r2scan_rvv10_gap_without_spin_orbit_coupling_eV": 0.12, "spin_orbit_coupling_included": true, "bare_ionisation_energy_eV": 4.28, "bare_electron_affinity_eV": 4.0}, "film": {"formula": "ErMg", "space_group": "Pm-3m", "lattice_lengths_A": [3.749, 3.749, 3.749], "face": "(100)", "cells_in_the_ending": 1, "outer_planes_before_relaxing": "Er, Mg at 1.9 Å", "on_the_relaxed_bare_face": "each element's outermost atom lies at a depth of 0.0 Å for Er and 1.8 Å for Mg", "note": "The lattice lengths are the unstrained crystal's, and the bare levels the strained film's.", "bare_work_function_eV": 3.09}, "fit": "5 cells of ErMg(100) on 4 of GeTe(100), with [02-1] along [011], in 70.7 Å² and 104 atoms; the film is strained by +0.3% and +0.3% in the plane and −0.3% along its normal", "values": {"electron_barrier_eV": 0.38, "hole_barrier_eV": -0.09, "work_of_separation_J_per_m2": 2.94, "shortest_distance_across_A": 2.62, "interface_dipole_eV": -1.29}, "standard_errors": {"electron_barrier_eV": 0.2, "hole_barrier_eV": 0.2, "interface_dipole_eV": 0.2}, "definitions": {"electron_barrier_eV": "The substrate's conduction edge less the Fermi level.", "hole_barrier_eV": "The Fermi level less the substrate's valence edge.", "work_of_separation_J_per_m2": "The energy to part the interface into two relaxed slabs, with the film still strained.", "shortest_distance_across_A": "The shortest distance between an atom of the substrate and one of the film.", "interface_dipole_eV": "How far joining raises the film's levels against the substrate's, from where a common vacuum level puts them.", "standard_errors": "Rough allowances for tied endings, a field in a slab, charge in r²SCAN's bands or a semimetal's gap on the k-mesh. They aren't statistical, and leave out the method's own error."}, "search": ["the learned potential PET-MAD, with D3's dispersion, relaxed 32 placings of 2 pairs of endings, and has a work of separation of 2.82 J/m² for this one", "GeTe ends, before relaxing and in one cell of its face, in GeTe, GeTe at 3.0 Å", "ErMg ends, before relaxing and in one cell of its face, in Er, Mg at 1.9 Å", "the potential has no spin, and was given Y in place of Er"], "other_endings": [], "bonding": "shortest distance across 2.62 Å (Mg–Ge, the film's atom first); contacts within 1.17 times their covalent radii and 0.7 Å of both atoms' shortest: Mg–Ge 4.2 per nm² at 2.62–2.75 Å, Er–Ge 22.6 per nm² at 2.72–3.40 Å, Er–Te 14.1 per nm² at 2.96–3.22 Å", "structure": {"cell_A": [[8.407, 0.0, 0.0], [0.0, 8.407, 0.0], [0.0, 0.0, 50.4]], "symbols": "Ge Te Ge Te Ge Te Ge Te Ge Te Ge Te Ge Te Ge Te Ge Te Ge Te Ge Te Ge Te Ge Te Ge Te Ge Te Ge Te Ge Te Ge Te Ge Te Ge Te Ge Te Ge Te Ge Te Ge Te Ge Te Ge Te Ge Te Ge Te Ge Te Ge Te Ge Te Ge Te Mg Er Mg Er Mg Er Mg Er Mg Er Mg Er Mg Er Mg Er Mg Er Mg Er Mg Er Mg Er Mg Er Mg Er Mg Er Mg Er Mg Er Mg Er Mg Er Mg Er", "substrate_atoms": 64, "positions_from_the_learned_potential_A": [[2.1, 2.27, 6.84], [0.0, 8.29, 6.67], [8.4, 0.09, 9.51], [2.1, 2.0, 9.62], [2.1, 2.1, 12.65], [0.0, 0.0, 12.65], [0.0, 0.0, 15.62], [2.1, 2.1, 15.62], [2.1, 2.1, 18.59], [0.0, 0.0, 18.59], [0.0, 0.0, 21.56], [2.1, 2.1, 21.56], [2.06, 1.83, 24.47], [0.05, 8.37, 24.48], [7.64, 7.92, 28.08], [2.2, 1.36, 28.2], [2.1, 6.47, 6.84], [0.0, 4.08, 6.67], [8.4, 4.3, 9.51], [2.1, 6.2, 9.62], [2.1, 6.31, 12.65], [0.0, 4.2, 12.65], [0.0, 4.2, 15.62], [2.1, 6.31, 15.62], [2.1, 6.31, 18.59], [0.0, 4.2, 18.59], [0.0, 4.2, 21.56], [2.1, 6.31, 21.56], [1.87, 6.23, 24.4], [8.38, 4.26, 24.51], [0.41, 4.75, 29.3], [2.26, 5.45, 27.58], [6.31, 2.27, 6.84], [4.2, 8.29, 6.67], [4.2, 0.09, 9.51], [6.31, 2.0, 9.62], [6.31, 2.1, 12.65], [4.2, 0.0, 12.65], [4.2, 0.0, 15.62], [6.31, 2.1, 15.62], [6.31, 2.1, 18.59], [4.2, 0.0, 18.59], [4.2, 0.0, 21.56], [6.31, 2.1, 21.56], [6.08, 2.03, 24.36], [4.21, 0.04, 24.44], [3.82, 6.3, 29.63], [6.66, 1.95, 27.34], [6.31, 6.47, 6.84], [4.2, 4.08, 6.67], [4.2, 4.3, 9.51], [6.31, 6.2, 9.62], [6.31, 6.31, 12.65], [4.2, 4.2, 12.65], [4.2, 4.2, 15.62], [6.31, 6.31, 15.62], [6.31, 6.31, 18.59], [4.2, 4.2, 18.59], [4.2, 4.2, 21.56], [6.31, 6.31, 21.56], [6.27, 6.05, 24.44], [4.29, 4.17, 24.46], [5.63, 3.14, 29.51], [5.62, 6.46, 27.39], [7.33, 8.05, 43.73], [8.17, 2.17, 41.75], [7.33, 8.06, 39.82], [8.17, 2.17, 37.93], [7.33, 8.06, 36.06], [8.22, 2.2, 34.1], [7.21, 8.18, 32.16], [8.21, 2.11, 30.02], [0.61, 4.69, 43.73], [1.45, 7.21, 41.75], [0.61, 4.69, 39.82], [1.45, 7.22, 37.93], [0.61, 4.69, 36.06], [1.37, 7.23, 34.14], [0.68, 4.76, 32.1], [1.31, 7.4, 29.97], [3.97, 6.37, 43.73], [4.81, 0.49, 41.75], [3.97, 6.38, 39.82], [4.81, 0.49, 37.93], [3.97, 6.38, 36.06], [4.82, 0.47, 34.22], [3.87, 6.49, 32.25], [4.81, 0.48, 29.38], [5.65, 3.01, 43.73], [6.49, 5.53, 41.75], [5.65, 3.01, 39.82], [6.49, 5.54, 37.93], [5.65, 3.01, 36.06], [6.48, 5.52, 34.11], [5.65, 2.81, 32.15], [6.46, 5.68, 30.27], [2.29, 1.33, 43.73], [3.13, 3.85, 41.75], [2.29, 1.33, 39.82], [3.13, 3.85, 37.93], [2.29, 1.33, 36.06], [3.15, 3.85, 34.12], [2.39, 1.25, 32.25], [2.98, 3.66, 30.05]], "relaxed_positions_A": [[2.1, 2.27, 6.84], [0.0, 8.29, 6.67], [8.4, 0.09, 9.51], [2.1, 2.0, 9.62], [2.1, 2.1, 12.65], [0.0, 0.0, 12.65], [0.0, 0.0, 15.62], [2.1, 2.1, 15.62], [2.1, 2.1, 18.59], [0.0, 0.0, 18.59], [0.0, 0.0, 21.56], [2.1, 2.1, 21.56], [2.08, 1.84, 24.36], [0.02, 8.37, 24.47], [7.66, 7.95, 28.11], [2.21, 1.35, 28.41], [2.1, 6.47, 6.84], [0.0, 4.08, 6.67], [8.4, 4.3, 9.51], [2.1, 6.2, 9.62], [2.1, 6.31, 12.65], [0.0, 4.2, 12.65], [0.0, 4.2, 15.62], [2.1, 6.31, 15.62], [2.1, 6.31, 18.59], [0.0, 4.2, 18.59], [0.0, 4.2, 21.56], [2.1, 6.31, 21.56], [1.85, 6.28, 24.36], [8.38, 4.21, 24.49], [0.41, 4.74, 29.41], [2.16, 5.45, 27.61], [6.31, 2.27, 6.84], [4.2, 8.29, 6.67], [4.2, 0.09, 9.51], [6.31, 2.0, 9.62], [6.31, 2.1, 12.65], [4.2, 0.0, 12.65], [4.2, 0.0, 15.62], [6.31, 2.1, 15.62], [6.31, 2.1, 18.59], [4.2, 0.0, 18.59], [4.2, 0.0, 21.56], [6.31, 2.1, 21.56], [6.04, 2.07, 24.34], [4.17, 0.01, 24.44], [3.8, 6.34, 29.61], [6.65, 1.96, 27.38], [6.31, 6.47, 6.84], [4.2, 4.08, 6.67], [4.2, 4.3, 9.51], [6.31, 6.2, 9.62], [6.31, 6.31, 12.65], [4.2, 4.2, 12.65], [4.2, 4.2, 15.62], [6.31, 6.31, 15.62], [6.31, 6.31, 18.59], [4.2, 4.2, 18.59], [4.2, 4.2, 21.56], [6.31, 6.31, 21.56], [6.29, 6.04, 24.37], [4.23, 4.16, 24.47], [5.61, 3.09, 29.58], [5.65, 6.48, 27.43], [7.33, 8.04, 43.59], [8.17, 2.16, 41.62], [7.33, 8.04, 39.69], [8.17, 2.16, 37.8], [7.33, 8.04, 35.93], [8.24, 2.2, 34.07], [7.23, 8.16, 32.19], [8.18, 2.12, 30.04], [0.61, 4.68, 43.59], [1.45, 7.2, 41.62], [0.61, 4.68, 39.69], [1.45, 7.2, 37.8], [0.6, 4.68, 35.93], [1.36, 7.23, 34.13], [0.68, 4.74, 32.15], [1.27, 7.35, 30.01], [3.97, 6.36, 43.59], [4.81, 0.48, 41.62], [3.97, 6.36, 39.69], [4.81, 0.48, 37.8], [3.97, 6.36, 35.93], [4.8, 0.44, 34.2], [3.84, 6.48, 32.23], [4.85, 0.47, 29.43], [5.65, 3.0, 43.59], [6.49, 5.52, 41.62], [5.65, 3.0, 39.69], [6.49, 5.52, 37.8], [5.65, 3.0, 35.93], [6.48, 5.5, 34.08], [5.66, 2.8, 32.19], [6.41, 5.65, 30.28], [2.29, 1.32, 43.59], [3.13, 3.84, 41.62], [2.29, 1.32, 39.69], [3.13, 3.84, 37.8], [2.29, 1.32, 35.93], [3.15, 3.84, 34.09], [2.36, 1.27, 32.22], [2.99, 3.72, 30.07]], "largest_force_eV_per_A": 0.016}, "notes_on_the_results": {"warnings": ["The Fermi level has reached r²SCAN's own valence band, whose carriers hold it back, so the barriers are less sure. The edges are read just behind the relaxed atoms.", "A negative barrier's size isn't reliable, since the edges were corrected after the charge had settled, and the k-mesh misses the band's extremum. It means that there is little or no barrier, and that the other is about the gap.", "The joined cell has rearranged, moving an atom of Ge in GeTe by 3.0 Å, and another search could end elsewhere.", "The crystals have begun to react or mix, and the values include that. These atoms have lost at least half of their shortest bonds to their own crystal, and are bonded to the other: 1 Te of GeTe (from Ge to Er), 1 Ge of GeTe (from Te to Er) and 2 Ge of GeTe (from Te to Mg)."]}, "run_times": ["structure search with the learned potential PET-MAD and D3 (104 atoms): 262 s on 16 vCPUs (AMD EPYC).", "r²SCAN+rVV10 potentials and edges of a bulk crystal in our DFT code (2 atoms): 3 s on 16 vCPUs (AMD EPYC).", "HSE06 band edges of a bulk crystal in our DFT code (2 atoms): 5 s on 16 vCPUs (AMD EPYC).", "r²SCAN+rVV10 relaxation of a slab in our DFT code, 3 runs (40 to 104 atoms): 48 to 258 s each on 16 vCPUs (AMD EPYC).", "r²SCAN+rVV10 single point of a slab in our DFT code, 3 runs (40 to 104 atoms): 32 to 567 s each on 16 vCPUs (AMD EPYC, Intel Xeon)."]}